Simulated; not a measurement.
{"formula": "IrAl2", "space_group": "Cmcm", "property": "plasma frequency and Fermi velocity", "method": {"name": "r²SCAN", "program": "The DFT code and BoltzTraP2 26.3.1", "known_error": "In our tests on 28 metals, its plasma frequencies missed the measured ones by 13% in the median and were mostly too high, most of all in the magnets Fe and FeSn, at 1.7 and 2.6 times the measured."}, "notes": ["BoltzTraP2 interpolated the bands from 144 irreducible k-points. The sums over the Fermi surface are at 300 K, without spin–orbit coupling. The plasma frequency is Drude's, unscreened. All electrons are taken to have one mean free path λ, which isn't calculated. Correlations that make electrons heavier are left out."], "values": {"plasma_frequency_eV": 4.39, "rms_fermi_velocity_1e5_m_per_s": 7.99, "resistivity_times_mean_free_path_1e-16_ohm_m2": 21.1, "lowest_plasma_frequency_eV": 2.36, "highest_plasma_frequency_eV": 6.82, "resistivity_times_mean_free_path_along_best_axis_1e-16_ohm_m2": 9.15, "resistivity_times_mean_free_path_along_worst_axis_1e-16_ohm_m2": 62.4}, "structure": {"cell": {"a": 3.926, "b": 12.952, "c": 10.687}, "sites": [["Ir", "4c", 0, 0.1453, 0.25], ["Ir", "8f", 0, 0.3589, 0.1215], ["Al", "4c", 0, 0.761, 0.25], ["Al", "4c", 0, 0.957, 0.25], ["Al", "8f", 0, 0.1793, 0.0149], ["Al", "8f", 0, 0.441, 0.6075]], "relaxed_in": "r²SCAN", "starting_structure": "a guess, made by putting other elements into another crystal's structure, and relaxing or resizing it with learned potentials"}, "ground_state": {"method": "r²SCAN", "program": "dft", "energy_above_hull_meV_per_atom": 0, "magnetic_order": "none"}, "notes_on_the_results": {"notes": ["The plasma frequency is 6.82 eV along a, 2.42 along c and 2.36 along b, with a root mean square of 4.39. On their own k-mesh, these sums have 0.17 states per eV and atom at the Fermi level.", "The resistivity times λ is 9.15 × 10⁻¹⁶ Ω m² along a, 59.0 along b and 62.4 along c, with a harmonic mean of 21.1."]}, "run_times": {"this_property": ["r²SCAN single point with band energies, 3 runs (18 atoms, 160 k-points): from 6 s (bands at 66 k-points) to 18 s (bands at 320 k-points) on 16 vCPUs (AMD EPYC), summing to 36 s.", "BoltzTraP2, band interpolation and Boltzmann transport, 2 runs (18 atoms, 8 bands): 4 s (66 irreducible k-points) and 4 s (144 irreducible k-points) on 4 vCPUs (AMD EPYC).", "Together these used 10 vCPU-minutes."]}}